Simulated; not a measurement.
{"material": "amorphous Al₃₈Si₃₀Ta₂₅Y₇ oxide", "family": "silicate, aluminate and oxynitride glasses", "design": {"Al": 38, "Mg": 0, "Sr": 0, "La": 0, "Y": 7, "Sc": 0, "Ta": 25, "Ti": 0, "nitrogen": 0}, "nominal_atomic_percent": {"Al": 13.1, "Si": 10.35, "Ta": 8.62, "Y": 2.41, "O": 65.52}, "method": "One small cell of this glass, which a learned potential quenched from the melt. r²SCAN in the DFT code relaxed the atoms without spin, in a cell whose volume the potential had set, and HSE06 was run on the result. A gap lies between a cell's highest filled and lowest empty levels at Γ, so tail and defect states count. The formation energy is from the elements' crystals and O₂ and N₂ molecules, with no correction. The quench is many orders of magnitude faster than any real melt's, and the glass has no hydrogen or pores, so a deposited film may be denser or lighter. This composition may crystallise or unmix when it is really melted.", "check_against_measurements": "None of these values has been checked against measurements.", "atoms_in_the_cell": {"Al": 11, "O": 55, "Si": 9, "Ta": 7, "Y": 2}, "shows_crystalline_order": false, "formation_energy_ev_per_atom": -3.036, "r2scan_gap_ev": 3.364, "hse06_gap_ev": 4.503, "relaxation": {"converged": true, "steps": 10, "energy_change_ev": -0.198, "largest_force_left_ev_per_angstrom": 0.014}, "structure_from_the_learned_potential": {"cubic_cell_side_angstrom": 10.626, "positions_angstrom": {"Al": [[8.62, 6.06, 0.607], [8.329, 3.74, 9.79], [4.022, 9.944, 2.89], [8.785, 1.115, 9.233], [0.693, 4.27, 10.145], [7.746, 9.051, 10.164], [5.679, 7.876, 7.904], [0.263, 2.741, 7.752], [5.542, 5.516, 10.194], [6.235, 0.731, 3.993], [9.019, 7.644, 7.98]], "O": [[5.586, 9.545, 3.604], [1.952, 7.163, 7.895], [4.211, 9.248, 1.262], [9.333, 8.904, 6.801], [4.507, 4.448, 9.233], [4.471, 1.05, 3.089], [2.303, 10.433, 6.315], [5.368, 4.42, 4.207], [0.19, 6.265, 4.311], [2.653, 4.935, 6.622], [2.652, 1.487, 1.419], [4.765, 9.414, 8.001], [8.402, 7.64, 3.952], [9.741, 2.614, 9.157], [7.732, 4.003, 8.184], [7.471, 4.553, 5.716], [4.497, 6.688, 7.266], [0.836, 3.214, 0.827], [2.044, 8.287, 10.321], [0.153, 7.998, 2.651], [2.644, 5.385, 3.83], [7.688, 2.036, 10.431], [7.048, 0.99, 2.357], [9.147, 10.167, 9.914], [1.576, 3.56, 8.667], [9.162, 5.807, 2.24], [5.038, 3.534, 6.581], [7.196, 5.096, 10.611], [6.389, 8.014, 6.213], [7.592, 10.211, 4.854], [1.532, 5.833, 10.163], [6.703, 2.222, 4.813], [4.091, 3.624, 2.098], [9.954, 3.791, 6.585], [5.439, 6.908, 3.594], [1.53, 2.387, 6.18], [10.375, 7.727, 9.188], [8.524, 7.84, 0.57], [10.479, 0.382, 5.173], [8.984, 6.132, 7.212], [1.021, 2.586, 3.311], [3.732, 1.745, 8.05], [4.798, 5.975, 1.111], [8.063, 0.774, 7.642], [5.074, 7.243, 9.699], [7.396, 8.11, 8.678], [2.87, 6.998, 2.08], [2.569, 7.353, 5.454], [0.168, 0.909, 7.587], [0.28, 0.59, 1.477], [2.59, 9.151, 3.507], [5.198, 1.769, 0.636], [6.635, 10.243, 0.087], [5.077, 0.433, 5.592], [9.63, 4.929, 10.273]], "Si": [[2.99, 6.556, 6.806], [1.257, 7.168, 9.329], [6.18, 3.612, 5.368], [9.675, 6.891, 3.284], [6.68, 1.075, 0.804], [1.044, 0.821, 6.198], [4.104, 2.036, 1.804], [8.536, 4.625, 6.949], [1.098, 1.97, 1.798]], "Ta": [[3.613, 3.654, 7.836], [1.876, 7.406, 3.689], [4.051, 0.174, 7.021], [8.876, 10.545, 6.183], [6.61, 8.158, 4.426], [4.324, 5.32, 2.965], [3.761, 7.692, 0.487]], "Y": [[10.578, 9.296, 0.709], [1.027, 4.07, 4.78]]}}, "structure_relaxed_by_dft": {"cubic_cell_side_angstrom": 10.626, "positions_angstrom": {"Al": [[8.629, 6.067, 0.595], [8.338, 3.732, 9.785], [4.052, 9.925, 2.876], [8.78, 1.113, 9.215], [0.703, 4.267, 10.15], [7.73, 9.063, 10.167], [5.667, 7.899, 7.888], [0.248, 2.735, 7.756], [5.54, 5.483, 10.19], [6.289, 0.712, 3.98], [9.008, 7.652, 7.95]], "O": [[5.618, 9.541, 3.591], [2.016, 7.222, 7.946], [4.225, 9.153, 1.251], [9.35, 8.925, 6.785], [4.472, 4.429, 9.227], [4.466, 1.035, 3.065], [2.298, 10.444, 6.319], [5.362, 4.391, 4.191], [0.209, 6.231, 4.296], [2.631, 4.976, 6.656], [2.652, 1.484, 1.384], [4.733, 9.411, 8.013], [8.427, 7.611, 3.955], [9.738, 2.607, 9.154], [7.721, 4.022, 8.19], [7.455, 4.545, 5.705], [4.516, 6.71, 7.208], [0.805, 3.223, 0.846], [1.995, 8.297, 10.361], [0.184, 7.992, 2.665], [2.683, 5.428, 3.911], [7.698, 2.031, 10.426], [7.068, 0.982, 2.345], [9.144, 10.166, 9.92], [1.582, 3.55, 8.671], [9.201, 5.799, 2.218], [5.017, 3.563, 6.583], [7.196, 5.09, 10.616], [6.413, 8.032, 6.192], [7.625, 10.205, 4.851], [1.56, 5.835, 10.164], [6.687, 2.213, 4.828], [3.993, 3.631, 2.151], [9.937, 3.786, 6.587], [5.474, 6.892, 3.629], [1.55, 2.394, 6.222], [10.35, 7.685, 9.172], [8.5, 7.852, 0.581], [10.514, 0.398, 5.12], [8.961, 6.15, 7.161], [1.083, 2.59, 3.328], [3.746, 1.749, 8.059], [4.777, 5.942, 1.098], [8.071, 0.766, 7.616], [5.038, 7.198, 9.693], [7.386, 8.109, 8.675], [2.884, 6.929, 2.096], [2.514, 7.412, 5.491], [0.099, 0.909, 7.525], [0.276, 0.62, 1.523], [2.605, 9.127, 3.466], [5.22, 1.846, 0.665], [6.613, 10.268, 0.065], [5.063, 0.417, 5.615], [9.634, 4.938, 10.237]], "Si": [[2.988, 6.586, 6.817], [1.238, 7.172, 9.337], [6.169, 3.603, 5.375], [9.703, 6.871, 3.274], [6.682, 1.093, 0.797], [1.042, 0.83, 6.182], [4.093, 2.045, 1.808], [8.521, 4.626, 6.939], [1.116, 1.988, 1.812]], "Ta": [[3.575, 3.648, 7.833], [1.889, 7.402, 3.706], [4.035, 0.173, 7.033], [8.918, 10.568, 6.174], [6.651, 8.152, 4.416], [4.333, 5.323, 2.975], [3.708, 7.627, 0.471]], "Y": [[10.563, 9.361, 0.756], [1.026, 4.059, 4.808]]}}, "run_times": ["a learned potential's quench at 7 K/ps in LAMMPS, 4 melts to a run, 4 runs (397 to 398 atoms): 3,334 to 3,990 s each on 4 vCPUs (AMD EPYC).", "a learned potential's quench of 6 small cells in LAMMPS (81 atoms): 192 s on 4 vCPUs (Intel Xeon).", "r²SCAN relaxation, 6 runs (79 to 84 atoms): 42 to 135 s each on 16 vCPUs (AMD EPYC, Intel Xeon).", "r²SCAN single point, 6 runs (79 to 84 atoms): 6 to 27 s each on 16 vCPUs (AMD EPYC, Intel Xeon).", "HSE06 single point, 6 runs (79 to 84 atoms): 12 to 38 s each on 16 vCPUs (AMD EPYC, Intel Xeon)."]}